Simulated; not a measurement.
{"material": "P-4m2 AlInP₂(100) [zincblende (110)] on I4/mmm Ba₄As₂O(001)", "family": "junctions of semiconductors and insulators", "design": {"substrate": "Ba4As2O", "film": "AlInP2", "fit": 1}, "method": "One abrupt interface between two stoichiometric slabs in vacuum, at 0 K, with the film strained to the substrate. Indices are on the axes of each space group's standard setting. Each crystal was relaxed beforehand in r²SCAN+rVV10 in VASP. The learned potential PET-MAD ranked its faces and endings, and with D3 chose the arrangement, and but for magnetic metals and some other magnets set the film's thinning and inner displacements and each slab's far face, which DFT holds as they are. r²SCAN+rVV10 in our DFT code (PAW, 480 eV, dipole correction) relaxed up to 6 Å on each side of the interface, and the same atoms of each slab alone, for up to three pairs of endings. The values are those of the pair with the highest work of separation less the cost of its two cuts, which is the potential's less what the bare slabs gain in DFT. Band edges are those of the unstrained bulk crystals in HSE06, plus any spin–orbit shift from r²SCAN in VASP, lined up by the atoms' potentials in each slab's middle, and followed to the interface along any field there.", "check_against_measurements": {"summary": "The valence offsets were compared with published measurements on 103 pairs, whatever face was measured, and the conduction offsets on 40, many of them derived from measured gaps. They were 0.91 and 0.93 eV off (root mean square). Half of the valence offsets were within 0.38 eV, but 19 missed by over 1 eV, and the worst by 3.9 eV. Sorted afterwards, those with a face that is said to be made neutral by a partly filled plane, or with a warning of a field, did no better than predicting no change, and those with a gap of over 6 eV were about 1.2 eV off. The work and the dipole are unchecked. About a fifth of the library was added after this comparison: most of its magnets, ordered alloys and semimetals, every crystal of over 24 atoms, and those with Pr, Nd or a noble gas.", "properties": {"valence offset": {"bar": "missed, with a mean error in a change of 0.92 eV, against a bar of 0.35 and 1.76 for predicting no change", "least_change_taken_as_resolved": "0.95 eV"}, "conduction offset": {"bar": "missed, with a mean error in a change of 0.70 eV, against a bar of 0.35 and 1.42 for predicting no change", "least_change_taken_as_resolved": "0.95 eV"}}}, "known_limit": "Our DFT code often warns that a k-mesh, which is shifted off Γ, lacks the crystal's symmetry. For 107 bulk crystals with that warning, the HSE06 gaps were within 0.1 eV of VASP's. Its effect on the slabs is untested.", "warnings": ["Under this face, AlInP₂'s ordered cell has planes with unlike shares of In and Al, where a random alloy's are alike. So its bare levels and the values belong to this ordering and ending, and needn't be the alloy's.", "AlInP₂ is a small ordered cell, which stands for a crystal whose mixed atoms are usually disordered. Its gap and band edges may differ from a random one's by a few tenths of an eV.", "Nothing tests how far the two crystals would react in time, or whether this interface could be grown. Other faces, endings or oxygen contents can give very different values."], "caution": "Some of these results are doubtful; see the notes after them.", "substrate": {"formula": "Ba4As2O", "space_group": "I4/mmm", "lattice_lengths_A": [5.136, 5.136, 17.242], "face": "(001)", "cells_in_the_ending": 1, "outer_planes_before_relaxing": "Ba, As at 0.7 Å", "on_the_relaxed_bare_face": "each element's outermost atom lies at a depth of 0.0 Å for Ba, 0.7 Å for As and 2.5 Å for O", "hse06_gap_eV": 1.13, "r2scan_rvv10_gap_without_spin_orbit_coupling_eV": 0.94, "spin_orbit_coupling_included": true, "bare_ionisation_energy_eV": 3.28, "bare_electron_affinity_eV": 2.15}, "film": {"formula": "AlInP2", "space_group": "P-4m2", "lattice_lengths_A": [4.0, 4.0, 5.688], "face": "(100)", "cells_in_the_ending": 1, "outer_planes_before_relaxing": "InP, AlP at 2.0 Å", "on_the_relaxed_bare_face": "each element's outermost atom lies at a depth of 0.0 Å for P, 0.6 Å for In and 2.1 Å for Al", "note": "The lattice lengths are the unstrained crystal's, and the bare levels the strained film's.", "hse06_gap_eV": 2.19, "r2scan_rvv10_gap_without_spin_orbit_coupling_eV": 1.84, "spin_orbit_coupling_included": true, "bare_ionisation_energy_eV": 5.71, "bare_electron_affinity_eV": 3.52}, "fit": "6 cells of AlInP₂(100) on 5 of Ba₄As₂O(001), with [010] along [2-10], in 131.9 Å² and 225 atoms; the film is strained by +1.0% and −4.3% in the plane and +0.8% along its normal", "values": {"valence_offset_eV": -0.48, "conduction_offset_eV": 0.57, "work_of_separation_J_per_m2": 0.86, "shortest_distance_across_A": 2.56, "interface_dipole_eV": 1.95, "alignment": "straddling (type I), with the lower conduction edge in Ba₄As₂O and the higher valence edge in Ba₄As₂O"}, "standard_errors": {"valence_offset_eV": 0.07, "conduction_offset_eV": 0.07, "interface_dipole_eV": 0.07}, "definitions": {"valence_offset_eV": "The film's valence edge less the substrate's.", "conduction_offset_eV": "The film's conduction edge less the substrate's.", "work_of_separation_J_per_m2": "The energy to part the interface into two relaxed slabs, with the film still strained.", "shortest_distance_across_A": "The shortest distance between an atom of the substrate and one of the film.", "interface_dipole_eV": "How far joining raises the film's levels against the substrate's, from where a common vacuum level puts them.", "standard_errors": "Rough allowances for tied endings, a field in a slab, charge in r²SCAN's bands or a semimetal's gap on the k-mesh. They aren't statistical, and leave out the method's own error."}, "search": ["the learned potential PET-MAD, with D3's dispersion, relaxed 32 placings of 2 pairs of endings, and has a work of separation of 0.94 J/m² for this one", "Ba₄As₂O ends, before relaxing and in one cell of its face, in Ba, As at 0.7 Å", "AlInP₂ ends, before relaxing and in one cell of its face, in InP, AlP at 2.0 Å", "AlInP₂'s indices are on its ordered cell's axes, and its (100) is the (110) face of its parent zincblende"], "other_endings": ["in the same DFT with AlInP₂ ending in AlP, InP at 2.0 Å, which ranks 0.28 J/m² behind: valence offset −0.74 eV, conduction offset +0.31 eV, dipole +1.84 eV and work of separation 0.58 J/m², with a bare ionisation energy of 5.87 eV for AlInP₂ and Al–As nearest across (its joined cell's furthest atom, of Ba, moved 1.23 Å; less sure, for a rearranged joined cell and the start of a reaction or of mixing)"], "bonding": "shortest distance across 2.56 Å (In–As, the film's atom first); contacts within 1.17 times their covalent radii and 0.7 Å of both atoms' shortest: In–As 3.8 per nm² at 2.56–2.77 Å, P–Ba 10.6 per nm² at 3.09–3.47 Å, In–Ba 2.3 per nm² at 3.32–3.67 Å, Al–Ba 0.8 per nm² at 3.72 Å", "structure": {"cell_A": [[5.136, 10.272, 0.0], [-10.272, 5.136, 0.0], [0.0, 0.0, 57.6]], "symbols": "Ba As Ba Ba O As Ba Ba As Ba Ba O As Ba Ba As Ba Ba O As Ba Ba As Ba Ba O As Ba Ba As Ba Ba O As Ba Ba As Ba Ba O As Ba Ba As Ba Ba O As Ba Ba As Ba Ba O As Ba Ba As Ba Ba O As Ba Ba As Ba Ba O As Ba Ba As Ba Ba O As Ba Ba As Ba Ba O As Ba Ba As Ba Ba O As Ba Ba As Ba Ba O As Ba Ba As Ba Ba O As Ba Al P In P Al P In P Al P In P Al P In P Al P In P Al P In P Al P In P Al P In P Al P In P Al P In P Al P In P Al P In P Al P In P Al P In P Al P In P Al P In P Al P In P Al P In P Al P In P Al P In P Al P In P Al P In P Al P In P Al P In P Al P In P Al P In P Al P In P Al P In P Al P In P Al P In P", "substrate_atoms": 105, "positions_from_the_learned_potential_A": [[-5.13, 5.15, 6.64], [-2.57, 7.7, 7.37], [-2.57, 5.14, 9.62], [-5.14, 7.71, 9.62], [-5.13, 5.14, 9.21], [-2.57, 7.7, 12.11], [-5.14, 5.14, 12.79], [-2.57, 7.7, 15.37], [-5.14, 5.14, 16.05], [-5.14, 7.7, 18.39], [-2.57, 5.14, 18.39], [-2.57, 7.7, 18.39], [-5.14, 5.14, 20.73], [-2.57, 7.7, 21.41], [-5.14, 5.14, 23.99], [-2.57, 7.7, 24.67], [-2.6, 5.17, 26.82], [-5.26, 7.77, 27.03], [-5.2, 5.18, 26.8], [-2.78, 7.49, 29.58], [-5.49, 5.34, 29.8], [-5.13, 10.29, 6.64], [-2.57, 12.84, 7.37], [-2.57, 10.27, 9.62], [-5.14, 12.85, 9.62], [-5.13, 10.28, 9.21], [-2.57, 12.84, 12.11], [-5.14, 10.27, 12.79], [-2.57, 12.84, 15.37], [-5.14, 10.27, 16.05], [-5.14, 12.84, 18.39], [-2.57, 10.27, 18.39], [-2.57, 12.84, 18.39], [-5.14, 10.27, 20.73], [-2.57, 12.84, 21.41], [-5.14, 10.27, 23.99], [-2.57, 12.84, 24.67], [-2.56, 10.11, 27.09], [-4.97, 12.79, 27.12], [-5.1, 10.28, 26.5], [-2.22, 12.66, 29.11], [-6.81, 9.44, 31.45], [0.0, 0.01, 6.64], [-7.71, 7.7, 7.37], [-7.71, 5.14, 9.62], [-0.0, 2.57, 9.62], [-10.27, 5.14, 9.21], [-7.7, 7.7, 12.11], [0.0, 0.0, 12.79], [-7.7, 7.7, 15.37], [0.0, 0.0, 16.05], [0.0, 2.57, 18.39], [-7.7, 5.14, 18.39], [-7.7, 7.7, 18.39], [0.0, 0.0, 20.73], [-7.7, 7.7, 21.41], [0.0, 0.0, 23.99], [-7.7, 7.7, 24.67], [-7.79, 5.05, 26.92], [0.05, 2.57, 26.91], [5.05, 10.21, 26.54], [-7.89, 7.64, 29.12], [0.25, 1.04, 31.33], [0.0, 5.15, 6.64], [2.56, 7.7, 7.37], [2.57, 5.14, 9.62], [-0.0, 7.71, 9.62], [0.0, 5.14, 9.21], [2.57, 7.7, 12.11], [0.0, 5.14, 12.79], [2.57, 7.7, 15.37], [0.0, 5.14, 16.05], [0.0, 7.7, 18.39], [2.57, 5.14, 18.39], [2.57, 7.7, 18.39], [0.0, 5.14, 20.73], [2.57, 7.7, 21.41], [0.0, 5.14, 23.99], [2.57, 7.7, 24.67], [-7.64, 10.31, 27.12], [0.09, 7.73, 27.01], [0.05, 5.22, 26.72], [3.6, 7.4, 29.93], [-0.49, 5.27, 30.19], [0.0, 10.29, 6.64], [-2.57, 2.57, 7.37], [2.57, 10.27, 9.62], [-5.14, 2.57, 9.62], [0.0, 10.28, 9.21], [-2.57, 2.57, 12.11], [0.0, 10.27, 12.79], [-2.57, 2.57, 15.37], [0.0, 10.27, 16.05], [-5.14, 2.57, 18.39], [2.57, 10.27, 18.39], [-2.57, 2.57, 18.39], [0.0, 10.27, 20.73], [-2.57, 2.57, 21.41], [0.0, 10.27, 23.99], [-2.57, 2.57, 24.67], [2.67, 10.2, 27.36], [0.08, 12.74, 26.95], [0.07, 10.19, 26.61], [-2.33, 2.75, 29.04], [-0.95, 10.26, 31.49], [-2.44, 4.81, 50.24], [-2.55, 7.0, 50.96], [-3.78, 7.62, 48.81], [-0.95, 4.06, 48.62], [-2.11, 4.64, 46.64], [-2.47, 6.96, 46.7], [-3.81, 7.62, 44.66], [-0.97, 4.07, 44.65], [-2.1, 4.62, 42.64], [-2.45, 6.94, 42.64], [-3.81, 7.62, 40.63], [-0.97, 4.07, 40.62], [-2.1, 4.62, 38.61], [-2.45, 6.94, 38.61], [-3.79, 7.6, 36.51], [-0.98, 4.07, 36.63], [-2.23, 4.52, 34.64], [-2.48, 6.88, 34.45], [-3.71, 7.63, 32.24], [-1.08, 3.6, 32.81], [-7.58, 7.38, 50.24], [-7.68, 9.57, 50.96], [1.35, 5.05, 48.81], [-6.08, 6.63, 48.62], [-7.25, 7.21, 46.64], [-7.61, 9.53, 46.7], [1.33, 5.05, 44.66], [-6.1, 6.63, 44.65], [-7.24, 7.19, 42.64], [-7.59, 9.5, 42.64], [1.33, 5.05, 40.63], [-6.1, 6.63, 40.62], [-7.24, 7.19, 38.61], [-7.59, 9.5, 38.61], [1.33, 5.05, 36.66], [-6.09, 6.65, 36.65], [-7.2, 7.08, 34.61], [-7.48, 9.49, 34.61], [0.67, 5.17, 33.53], [-6.0, 6.5, 32.63], [0.98, 11.66, 50.24], [-4.26, 3.58, 50.96], [-5.5, 4.19, 48.81], [2.48, 10.91, 48.62], [1.31, 11.49, 46.64], [-4.19, 3.54, 46.7], [-5.52, 4.2, 44.66], [2.46, 10.91, 44.65], [1.32, 11.47, 42.64], [-4.17, 3.51, 42.64], [-5.52, 4.2, 40.63], [2.46, 10.91, 40.62], [1.32, 11.47, 38.61], [-4.17, 3.51, 38.61], [-5.66, 4.18, 36.7], [2.53, 10.88, 36.69], [1.3, 11.31, 34.7], [-4.26, 3.36, 34.79], [-5.69, 3.89, 32.79], [2.27, 10.89, 32.58], [-4.15, 14.22, 50.24], [-9.39, 6.14, 50.96], [-0.36, 1.62, 48.81], [-2.66, 13.48, 48.62], [-3.83, 14.06, 46.64], [-9.32, 6.11, 46.7], [-0.38, 1.63, 44.66], [-2.68, 13.48, 44.65], [-3.81, 14.04, 42.64], [-9.3, 6.08, 42.64], [-0.38, 1.63, 40.63], [-2.68, 13.48, 40.62], [-3.81, 14.04, 38.61], [-9.3, 6.08, 38.61], [-0.33, 1.64, 36.54], [-2.83, 13.44, 36.58], [-3.93, 14.21, 34.57], [-9.38, 6.23, 34.46], [-3.38, 2.79, 31.38], [-3.04, 13.96, 32.44], [-0.73, 8.23, 50.24], [-0.83, 10.42, 50.96], [-2.07, 11.04, 48.81], [0.77, 7.48, 48.62], [-0.4, 8.07, 46.64], [-0.76, 10.39, 46.7], [-2.09, 11.04, 44.66], [0.74, 7.49, 44.65], [-0.39, 8.04, 42.64], [-0.74, 10.36, 42.64], [-2.09, 11.04, 40.63], [0.74, 7.49, 40.62], [-0.39, 8.04, 38.61], [-0.74, 10.36, 38.61], [-2.1, 11.03, 36.56], [0.75, 7.48, 36.63], [-0.45, 8.1, 34.66], [-0.83, 10.42, 34.52], [-4.14, 12.2, 30.88], [0.49, 7.43, 32.6], [-5.87, 10.8, 50.24], [-5.97, 12.99, 50.96], [3.06, 8.47, 48.81], [-4.37, 10.05, 48.62], [-5.54, 10.63, 46.64], [-5.9, 12.95, 46.7], [3.04, 8.48, 44.66], [-4.39, 10.06, 44.65], [-5.52, 10.61, 42.64], [-5.88, 12.93, 42.64], [3.04, 8.48, 40.63], [-4.39, 10.06, 40.62], [-5.52, 10.61, 38.61], [-5.88, 12.93, 38.61], [3.08, 8.44, 36.53], [-4.41, 10.07, 36.58], [-5.38, 10.75, 34.5], [-5.97, 13.03, 34.36], [2.8, 8.41, 32.27], [-4.03, 10.21, 32.57]], "relaxed_positions_A": [[-5.13, 5.15, 6.64], [-2.57, 7.7, 7.37], [-2.57, 5.14, 9.62], [-5.14, 7.71, 9.62], [-5.13, 5.14, 9.21], [-2.57, 7.7, 12.11], [-5.14, 5.14, 12.79], [-2.57, 7.7, 15.37], [-5.14, 5.14, 16.05], [-5.14, 7.7, 18.39], [-2.57, 5.14, 18.39], [-2.57, 7.7, 18.39], [-5.14, 5.14, 20.73], [-2.57, 7.7, 21.41], [-5.14, 5.14, 23.99], [-2.57, 7.7, 24.67], [-2.64, 5.16, 26.84], [-5.25, 7.76, 27.03], [-5.23, 5.17, 26.85], [-2.88, 7.57, 29.61], [-5.6, 5.26, 29.81], [-5.13, 10.29, 6.64], [-2.57, 12.84, 7.37], [-2.57, 10.27, 9.62], [-5.14, 12.85, 9.62], [-5.13, 10.28, 9.21], [-2.57, 12.84, 12.11], [-5.14, 10.27, 12.79], [-2.57, 12.84, 15.37], [-5.14, 10.27, 16.05], [-5.14, 12.84, 18.39], [-2.57, 10.27, 18.39], [-2.57, 12.84, 18.39], [-5.14, 10.27, 20.73], [-2.57, 12.84, 21.41], [-5.14, 10.27, 23.99], [-2.57, 12.84, 24.67], [-2.58, 10.13, 27.14], [-4.99, 12.79, 27.07], [-5.13, 10.29, 26.56], [-2.23, 12.65, 29.11], [-6.62, 9.46, 31.32], [0.0, 0.01, 6.64], [-7.71, 7.7, 7.37], [-7.71, 5.14, 9.62], [-0.0, 2.57, 9.62], [-10.27, 5.14, 9.21], [-7.7, 7.7, 12.11], [0.0, 0.0, 12.79], [-7.7, 7.7, 15.37], [0.0, 0.0, 16.05], [0.0, 2.57, 18.39], [-7.7, 5.14, 18.39], [-7.7, 7.7, 18.39], [0.0, 0.0, 20.73], [-7.7, 7.7, 21.41], [0.0, 0.0, 23.99], [-7.7, 7.7, 24.67], [-7.82, 5.1, 26.9], [-0.01, 2.57, 26.89], [5.03, 10.22, 26.54], [-7.95, 7.65, 29.12], [0.18, 0.94, 31.34], [0.0, 5.15, 6.64], [2.56, 7.7, 7.37], [2.57, 5.14, 9.62], [-0.0, 7.71, 9.62], [0.0, 5.14, 9.21], [2.57, 7.7, 12.11], [0.0, 5.14, 12.79], [2.57, 7.7, 15.37], [0.0, 5.14, 16.05], [0.0, 7.7, 18.39], [2.57, 5.14, 18.39], [2.57, 7.7, 18.39], [0.0, 5.14, 20.73], [2.57, 7.7, 21.41], [0.0, 5.14, 23.99], [2.57, 7.7, 24.67], [-7.68, 10.3, 27.05], [-0.04, 7.73, 26.9], [0.0, 5.21, 26.75], [3.69, 7.6, 29.96], [-0.61, 5.27, 30.17], [0.0, 10.29, 6.64], [-2.57, 2.57, 7.37], [2.57, 10.27, 9.62], [-5.14, 2.57, 9.62], [0.0, 10.28, 9.21], [-2.57, 2.57, 12.11], [0.0, 10.27, 12.79], [-2.57, 2.57, 15.37], [0.0, 10.27, 16.05], [-5.14, 2.57, 18.39], [2.57, 10.27, 18.39], [-2.57, 2.57, 18.39], [0.0, 10.27, 20.73], [-2.57, 2.57, 21.41], [0.0, 10.27, 23.99], [-2.57, 2.57, 24.67], [2.63, 10.18, 27.27], [0.05, 12.75, 26.93], [0.03, 10.21, 26.59], [-2.41, 2.74, 29.02], [-0.96, 10.33, 31.43], [-2.43, 4.8, 50.27], [-2.54, 6.99, 50.98], [-3.78, 7.61, 48.83], [-0.94, 4.05, 48.65], [-2.11, 4.63, 46.66], [-2.47, 6.95, 46.73], [-3.8, 7.61, 44.68], [-0.96, 4.06, 44.68], [-2.09, 4.61, 42.66], [-2.45, 6.93, 42.67], [-3.8, 7.61, 40.65], [-0.96, 4.06, 40.65], [-2.09, 4.61, 38.63], [-2.45, 6.93, 38.64], [-3.76, 7.58, 36.54], [-0.93, 4.05, 36.65], [-2.17, 4.51, 34.68], [-2.46, 6.87, 34.47], [-3.62, 7.68, 32.28], [-1.04, 3.56, 32.83], [-7.57, 7.37, 50.27], [-7.68, 9.56, 50.98], [1.36, 5.04, 48.83], [-6.08, 6.62, 48.65], [-7.24, 7.2, 46.66], [-7.6, 9.52, 46.73], [1.34, 5.04, 44.68], [-6.1, 6.62, 44.68], [-7.23, 7.18, 42.66], [-7.58, 9.49, 42.67], [1.34, 5.04, 40.65], [-6.1, 6.62, 40.65], [-7.23, 7.18, 38.63], [-7.58, 9.49, 38.64], [1.38, 5.05, 36.65], [-6.08, 6.64, 36.65], [-7.18, 7.1, 34.61], [-7.42, 9.5, 34.58], [0.77, 5.14, 33.43], [-5.95, 6.57, 32.64], [0.99, 11.65, 50.27], [-4.25, 3.57, 50.98], [-5.49, 4.18, 48.83], [2.48, 10.9, 48.65], [1.32, 11.48, 46.66], [-4.18, 3.53, 46.73], [-5.51, 4.19, 44.68], [2.46, 10.9, 44.68], [1.33, 11.46, 42.66], [-4.16, 3.5, 42.67], [-5.51, 4.19, 40.65], [2.46, 10.9, 40.65], [1.33, 11.46, 38.63], [-4.16, 3.5, 38.64], [-5.63, 4.19, 36.73], [2.53, 10.88, 36.68], [1.31, 11.3, 34.7], [-4.2, 3.37, 34.87], [-5.54, 4.0, 32.88], [2.26, 10.87, 32.59], [-4.15, 14.22, 50.27], [-9.39, 6.14, 50.98], [-0.35, 1.62, 48.83], [-2.65, 13.47, 48.65], [-3.82, 14.05, 46.66], [-9.32, 6.1, 46.73], [-0.37, 1.62, 44.68], [-2.67, 13.47, 44.68], [-3.81, 14.03, 42.66], [-9.29, 6.07, 42.67], [-0.37, 1.62, 40.65], [-2.67, 13.47, 40.65], [-3.81, 14.03, 38.63], [-9.29, 6.07, 38.64], [-0.3, 1.61, 36.54], [-2.77, 13.44, 36.59], [-3.84, 14.16, 34.57], [-9.33, 6.2, 34.43], [-3.3, 2.82, 31.41], [-2.88, 13.98, 32.41], [-0.72, 8.22, 50.27], [-0.83, 10.42, 50.98], [-2.07, 11.03, 48.83], [0.77, 7.47, 48.65], [-0.39, 8.06, 46.66], [-0.76, 10.38, 46.73], [-2.09, 11.03, 44.68], [0.75, 7.48, 44.68], [-0.38, 8.04, 42.66], [-0.73, 10.35, 42.67], [-2.09, 11.03, 40.65], [0.75, 7.48, 40.65], [-0.38, 8.04, 38.63], [-0.73, 10.35, 38.64], [-2.07, 11.01, 36.58], [0.76, 7.48, 36.61], [-0.42, 8.09, 34.63], [-0.82, 10.37, 34.52], [-4.09, 12.25, 30.92], [0.52, 7.42, 32.51], [-5.86, 10.79, 50.27], [-5.96, 12.98, 50.98], [3.07, 8.46, 48.83], [-4.36, 10.04, 48.65], [-5.53, 10.62, 46.66], [-5.89, 12.94, 46.73], [3.05, 8.47, 44.68], [-4.39, 10.05, 44.68], [-5.52, 10.6, 42.66], [-5.87, 12.92, 42.67], [3.05, 8.47, 40.65], [-4.39, 10.05, 40.65], [-5.52, 10.6, 38.63], [-5.87, 12.92, 38.64], [3.09, 8.45, 36.57], [-4.39, 10.03, 36.62], [-5.32, 10.74, 34.56], [-5.92, 13.01, 34.43], [2.84, 8.39, 32.36], [-3.94, 10.26, 32.67]], "largest_force_eV_per_A": 0.06}, "notes_on_the_results": {"warnings": ["The slab of Ba₄As₂O carries a field, by which its levels are put 0.46 eV higher at the interface than in its middle. The values are less sure for that.", "The joined cell has next to no gap in r²SCAN, so the offsets depend on how the states there are filled.", "The joined cell has rearranged, moving an atom of Ba in Ba₄As₂O by 2.1 Å and an atom of In in AlInP₂ by 3.4 Å, and another search could end elsewhere.", "The crystals have begun to react or mix, and the values include that. These atoms have lost at least half of their shortest bonds to their own crystal, and are bonded to the other: 3 Ba of Ba₄As₂O (from O to P)."]}, "run_times": ["structure search with the learned potential PET-MAD and D3 (225 atoms): 481 s on 16 vCPUs (AMD EPYC).", "r²SCAN+rVV10 potentials and edges of a bulk crystal in our DFT code, 2 runs (4 to 7 atoms): 5 to 6 s each on 16 vCPUs (AMD EPYC).", "HSE06 band edges of a bulk crystal in our DFT code, 2 runs (4 to 7 atoms): 7 to 10 s each on 16 vCPUs (AMD EPYC).", "r²SCAN+rVV10 relaxation of a slab in our DFT code, 5 runs (105 to 225 atoms): 150 to 1,197 s each on 16 vCPUs (Intel Xeon).", "r²SCAN+rVV10 single point of a slab in our DFT code, 5 runs (105 to 225 atoms): 31 to 241 s each on 16 vCPUs (AMD EPYC, Intel Xeon)."]}